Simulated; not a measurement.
{"series": "Thermal ALD from Co(acac)3 and SiHCl3 and then H2", "what_changes": "the film or its face", "about": "These values are gathered from the members' own records, and the series may have further members that aren't given here. A pair of members is compared in the methods that have both. The methods disagree on it if two put it in opposite orders, each by more than any stated margin, and it's otherwise too close to tell if one is within that margin. Signs are counted likewise. A percentage is null where the mean size is within the margin. Agreement between methods doesn't show that they're right.", "quantities": [{"quantity": "the lowest temperature at which the film grows, limited or not, in K", "methods_and_checks": ["Our own mean-field simulations of thermal ALD on one face of the film, every 25 °C from 50 to 650 °C, with rate constants from plane-wave DFT: rev-vdW-DF2's structures and vibrations, and each functional's single points. Doses are 10 Pa of the precursor for 2 s and 100 Pa of each co-reactant for 10 s. optB88-vdW is close kin to rev-vdW-DF2, and RPBE has no dispersion, which can give a molecule a false barrier to landing. The model has only the film's own surface and buries free carbon only where a quantity says so, so it can miss the decomposition that ends a real window. It assumes that by-products never return, so that an uphill cycle can run, that a dose of Si or B limits itself, and that just one layer of a compound film can react in a cycle, and mixes freely. It also assumes that H and a co-reactant's own species don't crowd the precursor's, though in DFT's layers they do. Many windows rest on that, so a note gives rev-vdW-DF2's value with shared crowding where it differs. Each cycle has its own list of steps, whose choice can change a carbon-bearing precursor's growth hundreds of times, and decide whether there is any. A full layer can jam, since a step's products need their whole size in it, which can give a false lack of growth. Growth can be very sensitive to those sizes: making one residue 7% smaller cut one cycle's a hundredfold, and giving fragments that differ only in H their own sizes, in place of one, moved some onsets by over 200 K, in several functionals alike. Growth counts as the film's where it's near its composition, the precursor doesn't go on depositing with its residues, and no one foreign solid stays favoured, with over one atom a nm² of its foreign elements on the face, through all the doses (in unlimited growth, the precursor's) of the last cycle, or of most of the last ones where they swing. One usually is after some dose, so a real film may be impure. Growth doesn't count as self-limited where a longer dose of the precursor, or of a co-reactant with Al or Zn, was found to raise the deposit steeply, to several layers. All four functionals put every checked deposition from a halide, a carbonyl or RuO4 too far uphill, by about half of its enthalpy's mean size, so a lack of growth, or etching, may be false even where they agree. This model missed our pass mark against published processes (70% of each outcome right, and temperatures within 50 K, better than guessing their median and 75% in order). So did an earlier version, whose cases guided its changes. It ran at its own doses, on flat faces, and is fitted to no case, but wasn't built blind to any. Growth counted, self-limited or not, at any temperature that the paper tried, unless one foreign solid stayed favoured. The figures are rev-vdW-DF2's. Its new cases are too few for a pass. Of 6 processes that grew the metal, it grew it in 3, but all of those are just old cases with one more dose. In 6 that grew an oxide or a nitride, it grew no metal, but nothing else either. For 7 precursors, its temperatures of decomposition were a mean 219 K from the published ones (42% of the absolute temperature; +162 K with its sign), or 120 K (23%; +40 K) if their carbon can become graphite, against 85 K for guessing their median. Many of the published ones are only upper bounds, and one is disputed. On the old cases, which are no test of the changes, it grew the metal in 19 of the 24 that did (RPBE in 4, and rev-vdW-DF2 in 2 if every adsorbate crowds every other), and wrongly in 3 of the 11 that didn't. It was off by 78 K (16%; +58 K) in 18 lowest reported temperatures of growth, against 47 K for guessing, and by 267 K (50%; +255 K) in 8 of decomposition, or 126 K (24%; +37 K) with graphite, against 86 K. Temperatures outside 50 to 650 °C count as those ends, and without graphite 9 of the 15 precursors didn't decompose below 650 °C. Most of the processes that grew the metal burn the ligands of Ru, Rh or Ir, and none confirms the model's growth from a chloride, or of a silicide or an aluminide. The model also missed our pass mark on published processes for Co, Cu, Ni, Pt, W and four nitrides, with no silicide or aluminide among them. They were listed beforehand, but the model was then changed after runs on closely related cycles, and a few weren't calculated. In rev-vdW-DF2 it grew the metal in 13 of 15 that did (7 if every adsorbate crowds every other, and 4 in RPBE), though two of those were only a Cu precursor's own decomposition. The count stayed at 13 until more of nitrogen's steps were added, which made it 14, but that came after these results had been seen, so the gain is no test. It grew the metal in just 2 of 12 more that had been set aside as poorer tests. It grew a conducting nitride in 2 of 10 that did, and only from 450 °C. Of 28 that gave an oxide, another nitride or nothing, it wrongly grew the conductor in 11 (4 with that crowding), and nothing in 14. With O₂ or O₃ as the only co-reactant, all 12 processes of Co, Cu, Ni and W really gave oxides, but it gave the metal in 7. It was off by a mean 122 K (23% of the absolute temperature; +89 K with its sign) in 11 lowest reported temperatures of growth, most of all on the nitrides, against 79 K for guessing their median. In 11 temperatures of decomposition, many only bounds and none on Cu or Ni, it was off by 264 K (51%; +264 K), or 135 K (26%; +84 K) with graphite, against 66 K. Those figures count as 650 °C the 2 that didn't grow below that, and the 7 that didn't decompose (1 with graphite)."], "members": [{"member": "CoSi(100)", "note": "None up to 923 K in optB88-vdW and RPBE. With shared crowding, 573 K. The cycles already deposit from 573 K in rev-vdW-DF2 (solid SiC), and only the favouring of that solid keeps this from counting. How much of it would form wasn't calculated. At 375 °C rev-vdW-DF2 favours solid C after Co(acac)3, by 0.80 eV an atom; and C after SiHCl3, by 0.85 eV an atom. The model keeps such atoms on top, for another dose to remove, so a real film may be less pure, or that solid. The precursor's carbon has no sink in the model's main runs, so any that stays shuts the face, and limits the growth by assumption. A lack of deposition by the precursor alone, or a window's upper end, is therefore no sign that it's stable. In the other limit, if its carbon can also become graphite with no barrier, which may be too easy, the precursor alone first goes on depositing at 325 °C in rev-vdW-DF2. Only bare C atoms and chains become graphite, so any other fragments can jam the face, and delay that by over 100 K. Up to 400 °C the film is etched as CoCl2 in only some functionals (375 to 400 °C in optB88-vdW; 325 to 400 °C in RPBE), so that may be their error. At 325 °C that gas's vapour pressure is about 1e-1 Pa in rev-vdW-DF2, 1e-4 Pa in r²SCAN+rVV10, 1e-2 Pa in optB88-vdW and 1e9 Pa in RPBE.", "rev-vdW-DF2": 598.0, "r²SCAN+rVV10": 623.0}, {"member": "CoSi₂(110)", "note": "None up to 923 K in rev-vdW-DF2, r²SCAN+rVV10, optB88-vdW and RPBE. The precursor's carbon has no sink in the model's main runs, so any that stays shuts the face, and limits the growth by assumption. A lack of deposition by the precursor alone, or a window's upper end, is therefore no sign that it's stable. In the other limit, if its carbon can also become graphite with no barrier, which may be too easy, the precursor alone still stops up to 650 °C in rev-vdW-DF2. Other residues, or fragments that don't reach bare C, can still shut the face, so that is no sign of stability either. Up to 400 °C the film is etched as CoCl2 in only some functionals (375 to 400 °C in r²SCAN+rVV10; 375 to 400 °C in optB88-vdW; 400 °C in RPBE), so that may be their error. Near or below the simulated amounts of O*, DFT's layers rebuild the face or react, so their saturation is unsure, and a real face may go on reacting."}, {"member": "CoSi₂(111)", "note": "None up to 923 K in rev-vdW-DF2, optB88-vdW and RPBE. The cycles already deposit from 623 K in r²SCAN+rVV10 (solid SiO2), and only the favouring of that solid keeps this from counting. How much of it would form wasn't calculated. Any metal from the precursor by itself grows at this compound face's rates, though it would soon cover the face, so such growth may be false. The precursor's carbon has no sink in the model's main runs, so any that stays shuts the face, and limits the growth by assumption. A lack of deposition by the precursor alone, or a window's upper end, is therefore no sign that it's stable. In the other limit, if its carbon can also become graphite with no barrier, which may be too easy, the precursor alone still stops up to 650 °C in rev-vdW-DF2. Other residues, or fragments that don't reach bare C, can still shut the face, so that is no sign of stability either. ", "r²SCAN+rVV10": 698.0}]}, {"quantity": "the lowest temperature at which one dose of the precursor by itself leaves a C atom a nm² in broken ligands, in K", "methods_and_checks": ["Our own mean-field simulations of thermal ALD on one face of the film, every 25 °C from 50 to 650 °C, with rate constants from plane-wave DFT: rev-vdW-DF2's structures and vibrations, and each functional's single points. Doses are 10 Pa of the precursor for 2 s and 100 Pa of each co-reactant for 10 s. optB88-vdW is close kin to rev-vdW-DF2, and RPBE has no dispersion, which can give a molecule a false barrier to landing. The model has only the film's own surface and buries free carbon only where a quantity says so, so it can miss the decomposition that ends a real window. It assumes that by-products never return, so that an uphill cycle can run, that a dose of Si or B limits itself, and that just one layer of a compound film can react in a cycle, and mixes freely. It also assumes that H and a co-reactant's own species don't crowd the precursor's, though in DFT's layers they do. Many windows rest on that, so a note gives rev-vdW-DF2's value with shared crowding where it differs. Each cycle has its own list of steps, whose choice can change a carbon-bearing precursor's growth hundreds of times, and decide whether there is any. A full layer can jam, since a step's products need their whole size in it, which can give a false lack of growth. Growth can be very sensitive to those sizes: making one residue 7% smaller cut one cycle's a hundredfold, and giving fragments that differ only in H their own sizes, in place of one, moved some onsets by over 200 K, in several functionals alike. Growth counts as the film's where it's near its composition, the precursor doesn't go on depositing with its residues, and no one foreign solid stays favoured, with over one atom a nm² of its foreign elements on the face, through all the doses (in unlimited growth, the precursor's) of the last cycle, or of most of the last ones where they swing. One usually is after some dose, so a real film may be impure. Growth doesn't count as self-limited where a longer dose of the precursor, or of a co-reactant with Al or Zn, was found to raise the deposit steeply, to several layers. All four functionals put every checked deposition from a halide, a carbonyl or RuO4 too far uphill, by about half of its enthalpy's mean size, so a lack of growth, or etching, may be false even where they agree. This model missed our pass mark against published processes (70% of each outcome right, and temperatures within 50 K, better than guessing their median and 75% in order). So did an earlier version, whose cases guided its changes. It ran at its own doses, on flat faces, and is fitted to no case, but wasn't built blind to any. Growth counted, self-limited or not, at any temperature that the paper tried, unless one foreign solid stayed favoured. The figures are rev-vdW-DF2's. Its new cases are too few for a pass. Of 6 processes that grew the metal, it grew it in 3, but all of those are just old cases with one more dose. In 6 that grew an oxide or a nitride, it grew no metal, but nothing else either. For 7 precursors, its temperatures of decomposition were a mean 219 K from the published ones (42% of the absolute temperature; +162 K with its sign), or 120 K (23%; +40 K) if their carbon can become graphite, against 85 K for guessing their median. Many of the published ones are only upper bounds, and one is disputed. On the old cases, which are no test of the changes, it grew the metal in 19 of the 24 that did (RPBE in 4, and rev-vdW-DF2 in 2 if every adsorbate crowds every other), and wrongly in 3 of the 11 that didn't. It was off by 78 K (16%; +58 K) in 18 lowest reported temperatures of growth, against 47 K for guessing, and by 267 K (50%; +255 K) in 8 of decomposition, or 126 K (24%; +37 K) with graphite, against 86 K. Temperatures outside 50 to 650 °C count as those ends, and without graphite 9 of the 15 precursors didn't decompose below 650 °C. Most of the processes that grew the metal burn the ligands of Ru, Rh or Ir, and none confirms the model's growth from a chloride, or of a silicide or an aluminide. The model also missed our pass mark on published processes for Co, Cu, Ni, Pt, W and four nitrides, with no silicide or aluminide among them. They were listed beforehand, but the model was then changed after runs on closely related cycles, and a few weren't calculated. In rev-vdW-DF2 it grew the metal in 13 of 15 that did (7 if every adsorbate crowds every other, and 4 in RPBE), though two of those were only a Cu precursor's own decomposition. The count stayed at 13 until more of nitrogen's steps were added, which made it 14, but that came after these results had been seen, so the gain is no test. It grew the metal in just 2 of 12 more that had been set aside as poorer tests. It grew a conducting nitride in 2 of 10 that did, and only from 450 °C. Of 28 that gave an oxide, another nitride or nothing, it wrongly grew the conductor in 11 (4 with that crowding), and nothing in 14. With O₂ or O₃ as the only co-reactant, all 12 processes of Co, Cu, Ni and W really gave oxides, but it gave the metal in 7. It was off by a mean 122 K (23% of the absolute temperature; +89 K with its sign) in 11 lowest reported temperatures of growth, most of all on the nitrides, against 79 K for guessing their median. In 11 temperatures of decomposition, many only bounds and none on Cu or Ni, it was off by 264 K (51%; +264 K), or 135 K (26%; +84 K) with graphite, against 66 K. Those figures count as 650 °C the 2 that didn't grow below that, and the 7 that didn't decompose (1 with graphite)."], "members": [{"member": "CoSi(100)", "note": "None up to 923 K in RPBE. Perhaps lower in rev-vdW-DF2, r²SCAN+rVV10 and optB88-vdW. The precursor's carbon has no sink in the model's main runs, so any that stays shuts the face, and limits the growth by assumption. A lack of deposition by the precursor alone, or a window's upper end, is therefore no sign that it's stable. In the other limit, if its carbon can also become graphite with no barrier, which may be too easy, the precursor alone first goes on depositing at 325 °C in rev-vdW-DF2. Only bare C atoms and chains become graphite, so any other fragments can jam the face, and delay that by over 100 K.", "rev-vdW-DF2": 323.0, "r²SCAN+rVV10": 323.0, "optB88-vdW": 323.0}, {"member": "CoSi₂(110)", "note": "None up to 923 K in RPBE. Perhaps lower in rev-vdW-DF2, r²SCAN+rVV10 and optB88-vdW. The precursor's carbon has no sink in the model's main runs, so any that stays shuts the face, and limits the growth by assumption. A lack of deposition by the precursor alone, or a window's upper end, is therefore no sign that it's stable. In the other limit, if its carbon can also become graphite with no barrier, which may be too easy, the precursor alone still stops up to 650 °C in rev-vdW-DF2. Other residues, or fragments that don't reach bare C, can still shut the face, so that is no sign of stability either. Near or below the simulated amounts of O*, DFT's layers rebuild the face or react, so their saturation is unsure, and a real face may go on reacting.", "rev-vdW-DF2": 323.0, "r²SCAN+rVV10": 323.0, "optB88-vdW": 323.0}, {"member": "CoSi₂(111)", "note": "None up to 923 K in RPBE. Perhaps lower in rev-vdW-DF2, r²SCAN+rVV10 and optB88-vdW. Any metal from the precursor by itself grows at this compound face's rates, though it would soon cover the face, so such growth may be false. The precursor's carbon has no sink in the model's main runs, so any that stays shuts the face, and limits the growth by assumption. A lack of deposition by the precursor alone, or a window's upper end, is therefore no sign that it's stable. In the other limit, if its carbon can also become graphite with no barrier, which may be too easy, the precursor alone still stops up to 650 °C in rev-vdW-DF2. Other residues, or fragments that don't reach bare C, can still shut the face, so that is no sign of stability either.", "rev-vdW-DF2": 323.0, "r²SCAN+rVV10": 323.0, "optB88-vdW": 323.0}], "agreement": {"margin": 25.0, "all methods": {"on_each_member's_sign": {"agree": 3, "disagree": 0}, "on_each_pair's_order": {"agree": 0, "disagree": 0, "too_close_to_tell": 3}}, "r²SCAN+rVV10 against rev-vdW-DF2": {"on_each_member's_sign": {"agree": 3, "disagree": 0}, "on_each_pair's_order": {"agree": 0, "disagree": 0, "too_close_to_tell": 3}, "mean_difference": 0.0, "mean_absolute_difference_as_percent_of_the_mean_size": 0.0, "mean_absolute_difference_in_changes_between_members_as_percent_of_their_mean_size": null}, "optB88-vdW against rev-vdW-DF2": {"on_each_member's_sign": {"agree": 3, "disagree": 0}, "on_each_pair's_order": {"agree": 0, "disagree": 0, "too_close_to_tell": 3}, "mean_difference": 0.0, "mean_absolute_difference_as_percent_of_the_mean_size": 0.0, "mean_absolute_difference_in_changes_between_members_as_percent_of_their_mean_size": null}}}, {"quantity": "the width of the film's window of self-limited growth up to 400 °C, in K (25 for each temperature in it)", "methods_and_checks": ["Our own mean-field simulations of thermal ALD on one face of the film, every 25 °C from 50 to 650 °C, with rate constants from plane-wave DFT: rev-vdW-DF2's structures and vibrations, and each functional's single points. Doses are 10 Pa of the precursor for 2 s and 100 Pa of each co-reactant for 10 s. optB88-vdW is close kin to rev-vdW-DF2, and RPBE has no dispersion, which can give a molecule a false barrier to landing. The model has only the film's own surface and buries free carbon only where a quantity says so, so it can miss the decomposition that ends a real window. It assumes that by-products never return, so that an uphill cycle can run, that a dose of Si or B limits itself, and that just one layer of a compound film can react in a cycle, and mixes freely. It also assumes that H and a co-reactant's own species don't crowd the precursor's, though in DFT's layers they do. Many windows rest on that, so a note gives rev-vdW-DF2's value with shared crowding where it differs. Each cycle has its own list of steps, whose choice can change a carbon-bearing precursor's growth hundreds of times, and decide whether there is any. A full layer can jam, since a step's products need their whole size in it, which can give a false lack of growth. Growth can be very sensitive to those sizes: making one residue 7% smaller cut one cycle's a hundredfold, and giving fragments that differ only in H their own sizes, in place of one, moved some onsets by over 200 K, in several functionals alike. Growth counts as the film's where it's near its composition, the precursor doesn't go on depositing with its residues, and no one foreign solid stays favoured, with over one atom a nm² of its foreign elements on the face, through all the doses (in unlimited growth, the precursor's) of the last cycle, or of most of the last ones where they swing. One usually is after some dose, so a real film may be impure. Growth doesn't count as self-limited where a longer dose of the precursor, or of a co-reactant with Al or Zn, was found to raise the deposit steeply, to several layers. All four functionals put every checked deposition from a halide, a carbonyl or RuO4 too far uphill, by about half of its enthalpy's mean size, so a lack of growth, or etching, may be false even where they agree. This model missed our pass mark against published processes (70% of each outcome right, and temperatures within 50 K, better than guessing their median and 75% in order). So did an earlier version, whose cases guided its changes. It ran at its own doses, on flat faces, and is fitted to no case, but wasn't built blind to any. Growth counted, self-limited or not, at any temperature that the paper tried, unless one foreign solid stayed favoured. The figures are rev-vdW-DF2's. Its new cases are too few for a pass. Of 6 processes that grew the metal, it grew it in 3, but all of those are just old cases with one more dose. In 6 that grew an oxide or a nitride, it grew no metal, but nothing else either. For 7 precursors, its temperatures of decomposition were a mean 219 K from the published ones (42% of the absolute temperature; +162 K with its sign), or 120 K (23%; +40 K) if their carbon can become graphite, against 85 K for guessing their median. Many of the published ones are only upper bounds, and one is disputed. On the old cases, which are no test of the changes, it grew the metal in 19 of the 24 that did (RPBE in 4, and rev-vdW-DF2 in 2 if every adsorbate crowds every other), and wrongly in 3 of the 11 that didn't. It was off by 78 K (16%; +58 K) in 18 lowest reported temperatures of growth, against 47 K for guessing, and by 267 K (50%; +255 K) in 8 of decomposition, or 126 K (24%; +37 K) with graphite, against 86 K. Temperatures outside 50 to 650 °C count as those ends, and without graphite 9 of the 15 precursors didn't decompose below 650 °C. Most of the processes that grew the metal burn the ligands of Ru, Rh or Ir, and none confirms the model's growth from a chloride, or of a silicide or an aluminide. The model also missed our pass mark on published processes for Co, Cu, Ni, Pt, W and four nitrides, with no silicide or aluminide among them. They were listed beforehand, but the model was then changed after runs on closely related cycles, and a few weren't calculated. In rev-vdW-DF2 it grew the metal in 13 of 15 that did (7 if every adsorbate crowds every other, and 4 in RPBE), though two of those were only a Cu precursor's own decomposition. The count stayed at 13 until more of nitrogen's steps were added, which made it 14, but that came after these results had been seen, so the gain is no test. It grew the metal in just 2 of 12 more that had been set aside as poorer tests. It grew a conducting nitride in 2 of 10 that did, and only from 450 °C. Of 28 that gave an oxide, another nitride or nothing, it wrongly grew the conductor in 11 (4 with that crowding), and nothing in 14. With O₂ or O₃ as the only co-reactant, all 12 processes of Co, Cu, Ni and W really gave oxides, but it gave the metal in 7. It was off by a mean 122 K (23% of the absolute temperature; +89 K with its sign) in 11 lowest reported temperatures of growth, most of all on the nitrides, against 79 K for guessing their median. In 11 temperatures of decomposition, many only bounds and none on Cu or Ni, it was off by 264 K (51%; +264 K), or 135 K (26%; +84 K) with graphite, against 66 K. Those figures count as 650 °C the 2 that didn't grow below that, and the 7 that didn't decompose (1 with graphite)."], "members": [{"member": "CoSi(100)", "note": "With shared crowding, 125 K. The precursor's own deposition leaves 0 K of rev-vdW-DF2's window if its carbon can also become graphite with no barrier. At 375 °C rev-vdW-DF2 favours solid C after Co(acac)3, by 0.80 eV an atom; and C after SiHCl3, by 0.85 eV an atom. The model keeps such atoms on top, for another dose to remove, so a real film may be less pure, or that solid. The precursor's carbon has no sink in the model's main runs, so any that stays shuts the face, and limits the growth by assumption. A lack of deposition by the precursor alone, or a window's upper end, is therefore no sign that it's stable. In the other limit, if its carbon can also become graphite with no barrier, which may be too easy, the precursor alone first goes on depositing at 325 °C in rev-vdW-DF2. Only bare C atoms and chains become graphite, so any other fragments can jam the face, and delay that by over 100 K. Up to 400 °C the film is etched as CoCl2 in only some functionals (375 to 400 °C in optB88-vdW; 325 to 400 °C in RPBE), so that may be their error. At 325 °C that gas's vapour pressure is about 1e-1 Pa in rev-vdW-DF2, 1e-4 Pa in r²SCAN+rVV10, 1e-2 Pa in optB88-vdW and 1e9 Pa in RPBE.", "rev-vdW-DF2": 100.0, "r²SCAN+rVV10": 75.0, "optB88-vdW": 0.0, "RPBE": 0.0}, {"member": "CoSi₂(110)", "note": "The precursor's carbon has no sink in the model's main runs, so any that stays shuts the face, and limits the growth by assumption. A lack of deposition by the precursor alone, or a window's upper end, is therefore no sign that it's stable. In the other limit, if its carbon can also become graphite with no barrier, which may be too easy, the precursor alone still stops up to 650 °C in rev-vdW-DF2. Other residues, or fragments that don't reach bare C, can still shut the face, so that is no sign of stability either. Up to 400 °C the film is etched as CoCl2 in only some functionals (375 to 400 °C in r²SCAN+rVV10; 375 to 400 °C in optB88-vdW; 400 °C in RPBE), so that may be their error. Near or below the simulated amounts of O*, DFT's layers rebuild the face or react, so their saturation is unsure, and a real face may go on reacting.", "rev-vdW-DF2": 0.0, "r²SCAN+rVV10": 0.0, "optB88-vdW": 0.0, "RPBE": 0.0}, {"member": "CoSi₂(111)", "note": "Any metal from the precursor by itself grows at this compound face's rates, though it would soon cover the face, so such growth may be false. The precursor's carbon has no sink in the model's main runs, so any that stays shuts the face, and limits the growth by assumption. A lack of deposition by the precursor alone, or a window's upper end, is therefore no sign that it's stable. In the other limit, if its carbon can also become graphite with no barrier, which may be too easy, the precursor alone still stops up to 650 °C in rev-vdW-DF2. Other residues, or fragments that don't reach bare C, can still shut the face, so that is no sign of stability either. ", "rev-vdW-DF2": 0.0, "r²SCAN+rVV10": 0.0, "optB88-vdW": 0.0, "RPBE": 0.0}], "agreement": {"margin": 25.0, "all methods but RPBE": {"on_each_member's_sign": {"agree": 0, "disagree": 0, "too_close_to_tell": 3}, "on_each_pair's_order": {"agree": 0, "disagree": 0, "too_close_to_tell": 3}}, "all methods": {"on_each_member's_sign": {"agree": 0, "disagree": 0, "too_close_to_tell": 3}, "on_each_pair's_order": {"agree": 0, "disagree": 0, "too_close_to_tell": 3}}, "r²SCAN+rVV10 against rev-vdW-DF2": {"on_each_member's_sign": {"agree": 1, "disagree": 0, "too_close_to_tell": 2}, "on_each_pair's_order": {"agree": 2, "disagree": 0, "too_close_to_tell": 1}, "mean_difference": -8.33, "mean_absolute_difference_as_percent_of_the_mean_size": 25.0, "mean_absolute_difference_in_changes_between_members_as_percent_of_their_mean_size": 25.0}, "optB88-vdW against rev-vdW-DF2": {"on_each_member's_sign": {"agree": 0, "disagree": 0, "too_close_to_tell": 3}, "on_each_pair's_order": {"agree": 0, "disagree": 0, "too_close_to_tell": 3}, "mean_difference": -33.3, "mean_absolute_difference_as_percent_of_the_mean_size": 100.0, "mean_absolute_difference_in_changes_between_members_as_percent_of_their_mean_size": 100.0}, "RPBE against rev-vdW-DF2": {"on_each_member's_sign": {"agree": 0, "disagree": 0, "too_close_to_tell": 3}, "on_each_pair's_order": {"agree": 0, "disagree": 0, "too_close_to_tell": 3}, "mean_difference": -33.3, "mean_absolute_difference_as_percent_of_the_mean_size": 100.0, "mean_absolute_difference_in_changes_between_members_as_percent_of_their_mean_size": 100.0}}}]}